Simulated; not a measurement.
{"material": "Fm-3m BaS(100) on P6₃cm YInO₃(10-10)", "family": "junctions of semiconductors and insulators", "design": {"substrate": "YInO3", "film": "BaS", "fit": 1}, "method": "One abrupt interface between two stoichiometric slabs in vacuum, at 0 K, with the film strained to the substrate. Indices are on the axes of each space group's standard setting. Each crystal was relaxed beforehand in r²SCAN+rVV10 in VASP. The learned potential PET-MAD ranked its faces and endings, and with D3 chose the arrangement, and but for magnetic metals and some other magnets set the film's thinning and inner displacements and each slab's far face, which DFT holds as they are. r²SCAN+rVV10 in our DFT code (PAW, 480 eV, dipole correction) relaxed up to 6 Å on each side of the interface, and the same atoms of each slab alone, for up to three pairs of endings. The values are those of the pair with the highest work of separation less the cost of its two cuts, which is the potential's less what the bare slabs gain in DFT. Band edges are those of the unstrained bulk crystals in HSE06, plus any spin–orbit shift from r²SCAN in VASP, lined up by the atoms' potentials in each slab's middle, and followed to the interface along any field there.", "check_against_measurements": {"summary": "The valence offsets were compared with published measurements on 103 pairs, whatever face was measured, and the conduction offsets on 40, many of them derived from measured gaps. They were 0.91 and 0.93 eV off (root mean square). Half of the valence offsets were within 0.38 eV, but 19 missed by over 1 eV, and the worst by 3.9 eV. Sorted afterwards, those with a face that is said to be made neutral by a partly filled plane, or with a warning of a field, did no better than predicting no change, and those with a gap of over 6 eV were about 1.2 eV off. The work and the dipole are unchecked. About a fifth of the library was added after this comparison: most of its magnets, ordered alloys and semimetals, every crystal of over 24 atoms, and those with Pr, Nd or a noble gas.", "properties": {"valence offset": {"bar": "missed, with a mean error in a change of 0.92 eV, against a bar of 0.35 and 1.76 for predicting no change", "least_change_taken_as_resolved": "0.95 eV"}, "conduction offset": {"bar": "missed, with a mean error in a change of 0.70 eV, against a bar of 0.35 and 1.42 for predicting no change", "least_change_taken_as_resolved": "0.95 eV"}}}, "known_limit": "Our DFT code often warns that a k-mesh, which is shifted off Γ, lacks the crystal's symmetry. For 107 bulk crystals with that warning, the HSE06 gaps were within 0.1 eV of VASP's. Its effect on the slabs is untested.", "warnings": ["Only those faces of YInO₃ that have small cells were tried, so it may have one of lower energy.", "Nothing tests how far the two crystals would react in time, or whether this interface could be grown. Other faces, endings or oxygen contents can give very different values."], "substrate": {"formula": "YInO3", "space_group": "P6_3cm", "lattice_lengths_A": [6.275, 6.275, 12.263], "face": "(10-10)", "cells_in_the_ending": 1, "outer_planes_before_relaxing": "Y₂In₂O₄, O₂ at 0.3 Å, Y₂In₂O₆ at 2.0 Å", "on_the_relaxed_bare_face": "each element's outermost atom lies at a depth of 0.0 Å for O, 0.2 Å for In and 0.3 Å for Y", "hse06_gap_eV": 3.57, "r2scan_rvv10_gap_without_spin_orbit_coupling_eV": 2.59, "spin_orbit_coupling_included": true, "bare_ionisation_energy_eV": 6.46, "bare_electron_affinity_eV": 2.89}, "film": {"formula": "BaS", "space_group": "Fm-3m", "lattice_lengths_A": [6.388, 6.388, 6.388], "face": "(100)", "cells_in_the_ending": 1, "outer_planes_before_relaxing": "BaS, BaS at 3.2 Å", "on_the_relaxed_bare_face": "each element's outermost atom lies at a depth of 0.0 Å for Ba and 0.0 Å for S", "note": "The lattice lengths are the unstrained crystal's, and the bare levels the strained film's.", "hse06_gap_eV": 3.07, "r2scan_rvv10_gap_without_spin_orbit_coupling_eV": 2.5, "spin_orbit_coupling_included": true, "bare_ionisation_energy_eV": 4.71, "bare_electron_affinity_eV": 1.65}, "fit": "4 cells of BaS(100) on 1 of YInO₃(10-10), with [001] along [1-210], in 77.0 Å² and 168 atoms; the film is strained by −1.8% and −4.0% in the plane and +1.2% along its normal", "values": {"valence_offset_eV": 1.1, "conduction_offset_eV": 0.6, "work_of_separation_J_per_m2": 1.56, "shortest_distance_across_A": 2.59, "interface_dipole_eV": -0.64, "alignment": "staggered (type II), with the lower conduction edge in YInO₃ and the higher valence edge in BaS"}, "standard_errors": {"valence_offset_eV": 0.03, "conduction_offset_eV": 0.03, "interface_dipole_eV": 0.02, "shortest_distance_across_A": 0.01}, "definitions": {"valence_offset_eV": "The film's valence edge less the substrate's.", "conduction_offset_eV": "The film's conduction edge less the substrate's.", "work_of_separation_J_per_m2": "The energy to part the interface into two relaxed slabs, with the film still strained.", "shortest_distance_across_A": "The shortest distance between an atom of the substrate and one of the film.", "interface_dipole_eV": "How far joining raises the film's levels against the substrate's, from where a common vacuum level puts them.", "standard_errors": "Rough allowances for tied endings, a field in a slab, charge in r²SCAN's bands or a semimetal's gap on the k-mesh. They aren't statistical, and leave out the method's own error."}, "search": ["the learned potential PET-MAD, with D3's dispersion, relaxed 30 placings of 3 pairs of endings, and has a work of separation of 1.61 J/m² for this one", "YInO₃ ends, before relaxing and in one cell of its face, in Y₂In₂O₄, O₂ at 0.3 Å, Y₂In₂O₆ at 2.0 Å", "BaS ends, before relaxing and in one cell of its face, in BaS, BaS at 3.2 Å"], "other_endings": ["in the same DFT with YInO₃ ending in Y₂In₂O₄, O₂ at 0.3 Å, Y₂In₂O₄ at 1.9 Å, O₂ at 2.1 Å, which ranks 0.00 J/m² behind: valence offset +1.04 eV, conduction offset +0.53 eV, dipole −0.68 eV and work of separation 1.56 J/m², with a bare ionisation energy of 6.43 eV for YInO₃ and Ba–O nearest across (its joined cell's furthest atom, of Ba, moved 0.34 Å)", "in the same DFT with YInO₃ ending in Y₂In₂O₆, Y₂In₂O₄ at 1.8 Å, O₂ at 2.0 Å, which ranks 0.00 J/m² behind: valence offset +1.07 eV, conduction offset +0.56 eV, dipole −0.65 eV and work of separation 1.56 J/m², with a bare ionisation energy of 6.43 eV for YInO₃ and S–In nearest across (its joined cell's furthest atom, of Ba, moved 0.36 Å)", "another pair of endings ties with the first, in this ranking or in the potential's alone, so its values could have come first"], "bonding": "shortest distance across 2.59 Å (S–In, the film's atom first); contacts within 1.17 times their covalent radii and 0.7 Å of both atoms' shortest: S–In 2.6 per nm² at 2.59 Å, Ba–O 7.8 per nm² at 2.64–2.69 Å, S–Y 2.6 per nm² at 2.82 Å", "structure": {"cell_A": [[6.275, 0.0, 0.0], [0.0, 12.263, 0.0], [0.0, 0.0, 51.84]], "symbols": "O O Y Y In In O O O O Y Y In In O O O O O O O O Y Y In In O O O O O O Y Y In In O O O O Y Y In In O O O O O O O O Y Y In In O O O O O O Y Y In In O O O O Y Y In In O O O O O O O O Y Y O O In In O O O O Y Y In In O O O O Y Y In In O O O O O O O O Y Y In In O O O O Ba S Ba S Ba S Ba S Ba S Ba S Ba S Ba S Ba S Ba S Ba S Ba S Ba S Ba S Ba S Ba S Ba S Ba S Ba S Ba S Ba S Ba S Ba S Ba S", "substrate_atoms": 120, "positions_from_the_learned_potential_A": [[1.78, 0.9, 6.59], [4.5, 7.04, 6.59], [6.2, 5.66, 6.89], [0.07, 11.8, 6.89], [1.83, 2.91, 6.8], [4.45, 9.05, 6.8], [6.06, 3.37, 6.65], [0.22, 9.51, 6.65], [2.11, 4.93, 6.82], [4.17, 11.06, 6.82], [3.15, 0.07, 8.43], [3.12, 6.2, 8.43], [1.1, 9.0, 8.46], [5.17, 2.87, 8.46], [3.17, 8.61, 8.5], [3.11, 2.48, 8.51], [1.26, 11.14, 8.58], [5.02, 5.0, 8.58], [0.87, 6.9, 8.48], [5.4, 0.77, 8.48], [4.11, 11.11, 10.15], [2.17, 4.98, 10.15], [0.01, 11.89, 10.36], [6.27, 5.76, 10.36], [4.2, 9.01, 10.32], [2.08, 2.88, 10.32], [0.03, 9.33, 10.29], [6.25, 3.2, 10.29], [4.27, 6.94, 10.48], [2.01, 0.81, 10.48], [5.14, 0.8, 11.96], [1.14, 6.93, 11.96], [3.14, 5.76, 12.12], [3.14, 11.89, 12.12], [5.23, 2.88, 12.12], [1.05, 9.01, 12.12], [3.14, 3.23, 12.12], [3.14, 9.36, 12.12], [5.32, 4.98, 12.27], [0.96, 11.11, 12.27], [6.28, 0.06, 13.93], [6.28, 6.19, 13.93], [4.18, 9.01, 13.93], [2.09, 2.88, 13.93], [6.28, 8.61, 13.93], [6.28, 2.48, 13.93], [4.36, 11.11, 13.93], [1.92, 4.98, 13.93], [4.0, 6.93, 13.93], [2.28, 0.8, 13.93], [0.96, 11.11, 15.59], [5.32, 4.98, 15.59], [3.14, 11.89, 15.75], [3.14, 5.76, 15.75], [1.05, 9.01, 15.75], [5.23, 2.88, 15.75], [3.14, 9.36, 15.75], [3.14, 3.23, 15.75], [1.14, 6.93, 15.9], [5.14, 0.8, 15.9], [2.0, 0.8, 17.4], [4.28, 6.93, 17.4], [0.0, 5.76, 17.56], [0.0, 11.89, 17.56], [2.09, 2.88, 17.56], [4.18, 9.01, 17.56], [0.0, 3.23, 17.56], [0.0, 9.36, 17.56], [2.18, 4.98, 17.71], [4.1, 11.11, 17.71], [3.14, 0.06, 19.37], [3.14, 6.19, 19.37], [1.05, 9.01, 19.37], [5.23, 2.88, 19.37], [3.14, 8.61, 19.37], [3.14, 2.48, 19.37], [1.22, 11.11, 19.37], [5.06, 4.98, 19.37], [0.86, 6.93, 19.37], [5.41, 0.8, 19.37], [4.1, 11.11, 21.03], [2.18, 4.98, 21.03], [6.28, 11.89, 21.18], [6.28, 5.76, 21.18], [6.28, 9.36, 21.18], [6.28, 3.23, 21.18], [4.18, 9.01, 21.18], [2.09, 2.88, 21.18], [4.28, 6.93, 21.34], [2.0, 0.8, 21.34], [5.14, 0.82, 22.84], [1.14, 6.95, 22.84], [3.14, 5.75, 22.94], [3.13, 11.88, 22.94], [5.24, 2.89, 23.01], [1.03, 9.02, 23.0], [3.14, 3.2, 23.0], [3.14, 9.33, 23.0], [5.31, 4.98, 23.15], [0.96, 11.12, 23.15], [6.25, 0.09, 24.8], [0.03, 6.22, 24.8], [4.15, 9.0, 24.85], [2.13, 2.87, 24.85], [6.25, 8.66, 24.83], [0.03, 2.52, 24.83], [4.36, 11.1, 24.74], [1.92, 4.97, 24.74], [4.02, 6.92, 24.8], [2.25, 0.79, 24.8], [0.93, 11.17, 26.49], [5.35, 5.04, 26.49], [3.13, 11.81, 26.41], [3.14, 5.68, 26.41], [1.03, 9.07, 26.64], [5.24, 2.94, 26.64], [3.17, 9.46, 26.67], [3.11, 3.32, 26.67], [1.31, 6.98, 26.64], [4.96, 0.85, 26.64], [3.14, 12.04, 45.25], [0.0, 12.04, 45.22], [0.0, 12.04, 42.06], [3.14, 12.05, 42.07], [3.13, 12.04, 38.82], [6.27, 12.04, 38.82], [6.27, 12.04, 35.59], [3.13, 12.04, 35.59], [3.11, 12.03, 32.36], [6.25, 12.05, 32.36], [6.19, 12.07, 28.77], [3.05, 11.99, 29.23], [3.14, 5.91, 45.25], [0.0, 5.91, 45.22], [0.0, 5.91, 42.06], [3.14, 5.91, 42.07], [3.13, 5.91, 38.82], [6.27, 5.91, 38.82], [6.27, 5.91, 35.59], [3.13, 5.91, 35.59], [3.16, 5.9, 32.36], [0.02, 5.92, 32.36], [0.08, 5.94, 28.77], [3.23, 5.86, 29.23], [0.0, 2.84, 45.25], [3.14, 2.84, 45.22], [3.14, 2.85, 42.06], [6.27, 2.85, 42.07], [6.27, 2.84, 38.82], [3.13, 2.84, 38.82], [3.13, 2.84, 35.59], [6.27, 2.84, 35.59], [6.22, 2.85, 32.34], [3.08, 2.84, 32.41], [2.97, 2.79, 29.22], [6.13, 2.88, 29.08], [0.0, 8.97, 45.25], [3.14, 8.97, 45.22], [3.14, 8.98, 42.06], [6.27, 8.98, 42.07], [6.27, 8.98, 38.82], [3.13, 8.98, 38.82], [3.13, 8.98, 35.59], [6.27, 8.98, 35.59], [0.05, 8.98, 32.34], [3.19, 8.97, 32.42], [3.31, 8.93, 29.22], [0.14, 9.01, 29.08]], "relaxed_positions_A": [[1.78, 0.9, 6.59], [4.5, 7.04, 6.59], [6.2, 5.66, 6.89], [0.07, 11.8, 6.89], [1.83, 2.91, 6.8], [4.45, 9.05, 6.8], [6.06, 3.37, 6.65], [0.22, 9.51, 6.65], [2.11, 4.93, 6.82], [4.17, 11.06, 6.82], [3.15, 0.07, 8.43], [3.12, 6.2, 8.43], [1.1, 9.0, 8.46], [5.17, 2.87, 8.46], [3.17, 8.61, 8.5], [3.11, 2.48, 8.51], [1.26, 11.14, 8.58], [5.02, 5.0, 8.58], [0.87, 6.9, 8.48], [5.4, 0.77, 8.48], [4.11, 11.11, 10.15], [2.17, 4.98, 10.15], [0.01, 11.89, 10.36], [6.27, 5.76, 10.36], [4.2, 9.01, 10.32], [2.08, 2.88, 10.32], [0.03, 9.33, 10.29], [6.25, 3.2, 10.29], [4.27, 6.94, 10.48], [2.01, 0.81, 10.48], [5.14, 0.8, 11.96], [1.14, 6.93, 11.96], [3.14, 5.76, 12.12], [3.14, 11.89, 12.12], [5.23, 2.88, 12.12], [1.05, 9.01, 12.12], [3.14, 3.23, 12.12], [3.14, 9.36, 12.12], [5.32, 4.98, 12.27], [0.96, 11.11, 12.27], [6.28, 0.06, 13.93], [6.28, 6.19, 13.93], [4.18, 9.01, 13.93], [2.09, 2.88, 13.93], [6.28, 8.61, 13.93], [6.28, 2.48, 13.93], [4.36, 11.11, 13.93], [1.92, 4.98, 13.93], [4.0, 6.93, 13.93], [2.28, 0.8, 13.93], [0.96, 11.11, 15.59], [5.32, 4.98, 15.59], [3.14, 11.89, 15.75], [3.14, 5.76, 15.75], [1.05, 9.01, 15.75], [5.23, 2.88, 15.75], [3.14, 9.36, 15.75], [3.14, 3.23, 15.75], [1.14, 6.93, 15.9], [5.14, 0.8, 15.9], [2.0, 0.8, 17.4], [4.28, 6.93, 17.4], [0.0, 5.76, 17.56], [0.0, 11.89, 17.56], [2.09, 2.88, 17.56], [4.18, 9.01, 17.56], [0.0, 3.23, 17.56], [0.0, 9.36, 17.56], [2.18, 4.98, 17.71], [4.1, 11.11, 17.71], [3.14, 0.06, 19.37], [3.14, 6.19, 19.37], [1.05, 9.01, 19.37], [5.23, 2.88, 19.37], [3.14, 8.61, 19.37], [3.14, 2.48, 19.37], [1.22, 11.11, 19.37], [5.06, 4.98, 19.37], [0.86, 6.93, 19.37], [5.41, 0.8, 19.37], [4.1, 11.11, 21.03], [2.18, 4.98, 21.03], [6.28, 11.89, 21.18], [6.28, 5.76, 21.18], [6.28, 9.36, 21.18], [6.28, 3.23, 21.18], [4.18, 9.01, 21.18], [2.09, 2.88, 21.18], [4.28, 6.93, 21.34], [2.0, 0.8, 21.34], [5.14, 0.82, 22.82], [1.14, 6.95, 22.82], [3.14, 5.75, 22.95], [3.13, 11.88, 22.95], [5.24, 2.89, 23.01], [1.03, 9.02, 23.01], [3.14, 3.2, 23.0], [3.14, 9.33, 23.0], [5.31, 4.98, 23.14], [0.96, 11.11, 23.14], [6.24, 0.08, 24.81], [0.03, 6.22, 24.81], [4.15, 9.0, 24.85], [2.12, 2.87, 24.85], [6.25, 8.65, 24.83], [0.02, 2.51, 24.83], [4.36, 11.09, 24.72], [1.92, 4.96, 24.72], [4.02, 6.91, 24.79], [2.25, 0.78, 24.79], [0.93, 11.17, 26.48], [5.34, 5.04, 26.48], [3.13, 11.81, 26.42], [3.14, 5.68, 26.42], [1.04, 9.06, 26.65], [5.24, 2.93, 26.65], [3.16, 9.45, 26.66], [3.11, 3.32, 26.66], [1.32, 6.97, 26.62], [4.96, 0.84, 26.62], [3.14, 12.04, 45.25], [0.0, 12.05, 45.22], [0.0, 12.05, 42.06], [3.14, 12.05, 42.07], [3.14, 12.05, 38.82], [6.27, 12.05, 38.82], [6.27, 12.05, 35.59], [3.14, 12.05, 35.59], [3.11, 12.04, 32.38], [6.25, 12.06, 32.31], [6.19, 12.06, 28.77], [3.04, 11.99, 29.22], [3.14, 5.91, 45.25], [0.0, 5.91, 45.22], [0.0, 5.92, 42.06], [3.14, 5.92, 42.07], [3.14, 5.92, 38.82], [6.27, 5.92, 38.82], [6.27, 5.92, 35.59], [3.14, 5.92, 35.59], [3.16, 5.91, 32.38], [0.02, 5.92, 32.31], [0.09, 5.93, 28.77], [3.23, 5.86, 29.22], [0.0, 2.85, 45.25], [3.14, 2.85, 45.22], [3.14, 2.85, 42.06], [6.28, 2.85, 42.07], [6.27, 2.85, 38.82], [3.14, 2.85, 38.82], [3.14, 2.85, 35.59], [6.27, 2.85, 35.59], [6.22, 2.86, 32.37], [3.09, 2.84, 32.4], [2.97, 2.8, 29.24], [6.14, 2.87, 29.07], [0.0, 8.98, 45.25], [3.14, 8.98, 45.22], [3.14, 8.98, 42.06], [6.28, 8.99, 42.07], [6.27, 8.98, 38.82], [3.14, 8.98, 38.82], [3.14, 8.98, 35.59], [6.27, 8.98, 35.59], [0.05, 8.99, 32.37], [3.19, 8.97, 32.4], [3.3, 8.93, 29.24], [0.14, 9.0, 29.07]], "largest_force_eV_per_A": 0.061}, "run_times": ["structure search with the learned potential PET-MAD and D3 (168 atoms): 549 s on 16 vCPUs (AMD EPYC).", "r²SCAN+rVV10 potentials and edges of a bulk crystal in our DFT code, 2 runs (2 to 30 atoms): 5 to 14 s each on 16 vCPUs (AMD EPYC, Intel Xeon).", "HSE06 band edges of a bulk crystal in our DFT code (30 atoms): 16 s on 60 vCPUs (AMD EPYC).", "HSE06 band edges of a bulk crystal in our DFT code (2 atoms): 8 s on 16 vCPUs (AMD EPYC).", "r²SCAN+rVV10 relaxation of a slab in our DFT code, 7 runs (48 to 168 atoms): 36 to 1,429 s each on 16 vCPUs (AMD EPYC, Intel Xeon).", "r²SCAN+rVV10 single point of a slab in our DFT code, 7 runs (48 to 168 atoms): 19 to 225 s each on 16 vCPUs (AMD EPYC, Intel Xeon)."]}